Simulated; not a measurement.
{"formula": "CuZnCr4Te8", "space_group": "F-43m", "property": "Bader charges", "method": {"name": "r²SCAN+rVV10, with Bader's analysis of the density", "program": "our DFT code", "known_error": "In our tests on over 100 crystals, our DFT code's and VASP's mean charges of an element differed by 0.01 e in the median, and by about 0.3 e at most, in perchlorates, where our DFT code's match a calculation with all the electrons."}, "notes": ["A Bader charge is not an oxidation state: in a salt it's usually smaller, and in an alloy it also counts how the atoms share the space.", "Our own script averages the atoms' charges, and gives any maximum of the density on a bond between two like atoms of a non-metal or metalloid to those atoms.", "Electrons between the atoms, as in an electride, count as an atom's unless the density has a maximum there.", "The values leave out spin–orbit coupling.", "The remaining notes are on the crystal's structure and ground state.", "r²SCAN+rVV10 can give a metal moments that are too large, or that the real one lacks, and can choose the wrong order."], "structure": {"cell": {"a": 11.242}, "sites": [["Cu", "4a", 0, 0, 0], ["Zn", "4c", 0.25, 0.25, 0.25], ["Cr", "16e", 0.6267, 0.6267, 0.6267], ["Te", "16e", 0.384, 0.384, 0.384], ["Te", "16e", 0.8686, 0.8686, 0.8686]], "relaxed_in": "r²SCAN+rVV10", "starting_structure": "a guess, made by putting other elements into another crystal's structure, and relaxing or resizing it with learned potentials"}, "values": {"mean_charges_e": {"Cu": 0.24, "Zn": 0.57, "Cr": 1.01, "Te": -0.6}, "mean_basin_volumes_Å3": {"Cu": 17.0, "Zn": 16.9, "Cr": 12.1, "Te": 34.1}}, "ground_state": {"method": "r²SCAN+rVV10", "program": "our DFT code", "energy_above_hull_meV_per_atom": 1, "magnetic_order": "ferromagnetic"}, "run_times": {"this_property": ["Our DFT code, r²SCAN+rVV10 single point with Bader charges (14 atoms, 8×8×8 k-mesh, spin-polarised): 57 s on 16 vCPUs (AMD EPYC)."]}}